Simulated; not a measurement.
{"material": "P4₂/mbc PdSe(110) on Cmcm InPO₄(010)", "family": "junctions of semiconductors and insulators", "design": {"substrate": "InPO4", "film": "PdSe", "fit": 1}, "method": "One abrupt interface between two stoichiometric slabs in vacuum, at 0 K, with the film strained to the substrate. Indices are on the axes of each space group's standard setting. Each crystal was relaxed beforehand in r²SCAN+rVV10 in VASP. The learned potential PET-MAD ranked its faces and endings, and with D3 chose the arrangement, and but for magnetic metals and some other magnets set the film's thinning and inner displacements and each slab's far face, which DFT holds as they are. r²SCAN+rVV10 in our DFT code (PAW, 480 eV, dipole correction) relaxed up to 6 Å on each side of the interface, and the same atoms of each slab alone, for up to three pairs of endings. The values are those of the pair with the highest work of separation less the cost of its two cuts, which is the potential's less what the bare slabs gain in DFT. Band edges are those of the unstrained bulk crystals in HSE06, plus any spin–orbit shift from r²SCAN in VASP, lined up by the atoms' potentials in each slab's middle, and followed to the interface along any field there.", "check_against_measurements": {"summary": "The valence offsets were compared with published measurements on 103 pairs, whatever face was measured, and the conduction offsets on 40, many of them derived from measured gaps. They were 0.91 and 0.93 eV off (root mean square). Half of the valence offsets were within 0.38 eV, but 19 missed by over 1 eV, and the worst by 3.9 eV. Sorted afterwards, those with a face that is said to be made neutral by a partly filled plane, or with a warning of a field, did no better than predicting no change, and those with a gap of over 6 eV were about 1.2 eV off. The work and the dipole are unchecked. About a fifth of the library was added after this comparison: most of its magnets, ordered alloys and semimetals, every crystal of over 24 atoms, and those with Pr, Nd or a noble gas.", "properties": {"valence offset": {"bar": "missed, with a mean error in a change of 0.92 eV, against a bar of 0.35 and 1.76 for predicting no change", "least_change_taken_as_resolved": "0.95 eV"}, "conduction offset": {"bar": "missed, with a mean error in a change of 0.70 eV, against a bar of 0.35 and 1.42 for predicting no change", "least_change_taken_as_resolved": "0.95 eV"}}}, "warnings": ["Only those faces of PdSe that have small cells were tried, so it may have one of lower energy.", "Nothing tests how far the two crystals would react in time, or whether this interface could be grown. Other faces, endings or oxygen contents can give very different values."], "caution": "Some of these results are doubtful; see the notes after them.", "substrate": {"formula": "InPO4", "space_group": "Cmcm", "lattice_lengths_A": [5.329, 7.944, 6.783], "face": "(010)", "cells_in_the_ending": 1, "outer_planes_before_relaxing": "O₂, P at 0.8 Å, In₂O₂ at 1.8 Å, O₂ at 2.2 Å", "on_the_relaxed_bare_face": "each element's outermost atom lies at a depth of 0.0 Å for O, 1.1 Å for P and 2.1 Å for In", "hse06_gap_eV": 4.53, "r2scan_rvv10_gap_without_spin_orbit_coupling_eV": 3.34, "spin_orbit_coupling_included": true, "bare_ionisation_energy_eV": 9.75, "bare_electron_affinity_eV": 5.23}, "film": {"formula": "PdSe", "space_group": "P4_2/mbc", "lattice_lengths_A": [11.649, 11.649, 7.026], "face": "(110)", "cells_in_the_ending": 1, "outer_planes_before_relaxing": "Se₄, Pd₂ at 1.3 Å, Pd₂ at 1.6 Å, Pd₂ at 2.0 Å", "on_the_relaxed_bare_face": "each element's outermost atom lies at a depth of 0.0 Å for Se and 1.3 Å for Pd", "note": "The lattice lengths are the unstrained crystal's, and the bare levels the strained film's.", "hse06_gap_eV": 0.91, "r2scan_rvv10_gap_without_spin_orbit_coupling_eV": 0.36, "spin_orbit_coupling_included": true, "bare_ionisation_energy_eV": 6.08, "bare_electron_affinity_eV": 5.17}, "fit": "1 cell of PdSe(110) on 3 of InPO₄(010), with [001] along [001], in 108.4 Å² and 324 atoms; the film is strained by −2.9% and −3.5% in the plane and +4.3% along its normal", "values": {"valence_offset_eV": 2.07, "conduction_offset_eV": -1.55, "work_of_separation_J_per_m2": 0.56, "shortest_distance_across_A": 2.23, "interface_dipole_eV": -1.61, "alignment": "straddling (type I), with the lower conduction edge in PdSe and the higher valence edge in PdSe"}, "standard_errors": {}, "definitions": {"valence_offset_eV": "The film's valence edge less the substrate's.", "conduction_offset_eV": "The film's conduction edge less the substrate's.", "work_of_separation_J_per_m2": "The energy to part the interface into two relaxed slabs, with the film still strained.", "shortest_distance_across_A": "The shortest distance between an atom of the substrate and one of the film.", "interface_dipole_eV": "How far joining raises the film's levels against the substrate's, from where a common vacuum level puts them."}, "search": ["the learned potential PET-MAD, with D3's dispersion, relaxed 32 placings, and has a work of separation of 0.53 J/m² for this one", "InPO₄ ends, before relaxing and in one cell of its face, in O₂, P at 0.8 Å, In₂O₂ at 1.8 Å, O₂ at 2.2 Å", "PdSe ends, before relaxing and in one cell of its face, in Se₄, Pd₂ at 1.3 Å, Pd₂ at 1.6 Å, Pd₂ at 2.0 Å"], "other_endings": [], "bonding": "shortest distance across 2.23 Å (Pd–O, the film's atom first); contacts within 1.17 times their covalent radii and 0.7 Å of both atoms' shortest: Pd–O 2.8 per nm² at 2.23–2.39 Å, Se–In 3.7 per nm² at 2.69–2.72 Å", "structure": {"cell_A": [[0.0, 6.783, 0.0], [-15.988, 0.0, 0.0], [0.0, 0.0, 60.48]], "symbols": "O O P O O In In O O P O O O O P O O In In O O P O O O O P O O In In O O P O O O O P O O In In O O P O O O O P O O In In O O P O O O O P O O In In O O P O O O O P O O In In O O P O O O O P O O In In O O P O O O O P O O In In O O P O O O O P O O In In O O P O O O O P O O In In O O P O O O O P O O In In O O P O O O O P O O In In O O P O O O O P O O In In O O P O O O O P O O In In O O P O O Se Se Se Se Pd Pd Pd Pd Pd Pd Pd Pd Se Se Se Se Se Se Pd Pd Pd Pd Pd Pd Se Se Se Se Pd Pd Se Se Se Se Se Se Pd Pd Pd Pd Pd Pd Pd Pd Se Se Se Se Se Se Se Se Pd Pd Pd Pd Pd Pd Pd Pd Se Se Se Se Se Se Pd Pd Pd Pd Pd Pd Se Se Se Se Pd Pd Se Se Se Se Se Se Pd Pd Pd Pd Pd Pd Pd Pd Se Se Se Se Se Se Se Se Pd Pd Pd Pd Pd Pd Pd Pd Se Se Se Se Se Se Pd Pd Pd Pd Pd Pd Se Se Se Se Pd Pd Se Se Se Se Se Se Pd Pd Pd Pd Pd Pd Pd Pd Se Se Se Se", "substrate_atoms": 180, "positions_from_the_learned_potential_A": [[-7.26, 3.79, 6.82], [-7.26, 6.38, 6.82], [-7.77, 5.09, 7.45], [-9.35, 5.08, 7.7], [-6.96, 5.09, 8.82], [-10.93, 3.43, 8.36], [-10.93, 6.75, 8.36], [-6.84, 1.7, 8.56], [-9.46, 1.69, 8.51], [-8.16, 1.69, 9.44], [-8.11, 2.97, 10.24], [-8.11, 0.42, 10.24], [-10.62, 3.78, 10.4], [-10.62, 6.4, 10.4], [-10.65, 5.09, 11.16], [-6.6, 5.09, 12.06], [-9.39, 5.09, 12.06], [-7.99, 3.39, 12.3], [-7.99, 0.0, 12.3], [-9.39, 1.7, 12.53], [-6.6, 1.7, 12.53], [-10.66, 1.7, 13.44], [-10.66, 2.99, 14.23], [-10.66, 0.41, 14.23], [-7.99, 3.8, 14.34], [-7.99, 6.38, 14.34], [-7.99, 5.09, 15.13], [-9.27, 5.09, 16.04], [-6.72, 5.09, 16.04], [-10.66, 3.39, 16.27], [-10.66, 0.0, 16.27], [-6.72, 1.7, 16.51], [-9.27, 1.7, 16.51], [-7.99, 1.7, 17.42], [-7.99, 2.99, 18.2], [-7.99, 0.41, 18.2], [-10.66, 3.8, 18.31], [-10.66, 6.38, 18.31], [-10.66, 5.09, 19.1], [-6.6, 5.09, 20.01], [-9.39, 5.09, 20.01], [-7.99, 3.39, 20.24], [-7.99, 0.0, 20.24], [-9.39, 1.7, 20.48], [-6.6, 1.7, 20.48], [-10.65, 1.71, 21.39], [-10.6, 3.01, 22.16], [-10.62, 0.42, 22.18], [-7.87, 3.88, 22.37], [-7.97, 6.46, 22.32], [-8.0, 5.2, 23.13], [-9.32, 5.15, 23.97], [-6.76, 5.25, 24.14], [-10.75, 3.42, 24.2], [-10.71, 0.07, 24.24], [-6.68, 1.65, 24.59], [-9.28, 1.74, 24.64], [-7.98, 1.7, 25.57], [-7.83, 3.07, 26.24], [-7.96, 0.42, 26.36], [-1.93, 3.79, 6.82], [-1.94, 6.38, 6.82], [-2.44, 5.09, 7.45], [-4.02, 5.08, 7.7], [-1.63, 5.09, 8.82], [-5.6, 3.43, 8.36], [-5.6, 6.75, 8.36], [-1.52, 1.7, 8.56], [-4.13, 1.69, 8.51], [-2.83, 1.69, 9.44], [-2.78, 2.97, 10.24], [-2.78, 0.42, 10.24], [-5.29, 3.78, 10.4], [-5.29, 6.4, 10.4], [-5.32, 5.09, 11.16], [-1.27, 5.09, 12.06], [-4.06, 5.09, 12.06], [-2.66, 3.39, 12.3], [-2.66, 0.0, 12.3], [-4.06, 1.7, 12.53], [-1.27, 1.7, 12.53], [-5.33, 1.7, 13.44], [-5.33, 2.99, 14.23], [-5.33, 0.41, 14.23], [-2.66, 3.8, 14.34], [-2.66, 6.38, 14.34], [-2.66, 5.09, 15.13], [-3.94, 5.09, 16.04], [-1.39, 5.09, 16.04], [-5.33, 3.39, 16.27], [-5.33, 0.0, 16.27], [-1.39, 1.7, 16.51], [-3.94, 1.7, 16.51], [-2.66, 1.7, 17.42], [-2.66, 2.99, 18.2], [-2.66, 0.41, 18.2], [-5.33, 3.8, 18.31], [-5.33, 6.38, 18.31], [-5.33, 5.09, 19.1], [-1.27, 5.09, 20.01], [-4.06, 5.09, 20.01], [-2.66, 3.39, 20.24], [-2.66, 0.0, 20.24], [-4.06, 1.7, 20.48], [-1.27, 1.7, 20.48], [-5.33, 1.74, 21.36], [-5.33, 3.09, 22.04], [-5.32, 0.52, 22.26], [-2.67, 3.75, 22.29], [-2.69, 6.32, 22.34], [-2.75, 5.01, 23.11], [-4.11, 5.01, 23.92], [-1.51, 4.99, 24.11], [-5.65, 3.46, 24.02], [-5.14, 0.11, 24.27], [-1.58, 1.63, 24.6], [-4.03, 2.25, 24.49], [-2.94, 1.64, 25.42], [-2.77, 2.41, 26.71], [-3.49, 0.2, 25.6], [-12.59, 3.79, 6.82], [-12.59, 6.38, 6.82], [-13.1, 5.09, 7.45], [-14.68, 5.08, 7.7], [-12.29, 5.09, 8.82], [-0.27, 3.43, 8.36], [-0.28, 6.75, 8.36], [-12.17, 1.7, 8.56], [-14.79, 1.69, 8.51], [-13.49, 1.69, 9.44], [-13.44, 2.97, 10.24], [-13.44, 0.42, 10.24], [-15.95, 3.78, 10.4], [-15.95, 6.4, 10.4], [-15.98, 5.09, 11.16], [-11.93, 5.09, 12.06], [-14.72, 5.09, 12.06], [-13.32, 3.39, 12.3], [-13.32, 0.0, 12.3], [-14.72, 1.7, 12.53], [-11.93, 1.7, 12.53], [0.0, 1.7, 13.44], [0.0, 2.99, 14.23], [0.0, 0.41, 14.23], [-13.32, 3.8, 14.34], [-13.32, 6.38, 14.34], [-13.32, 5.09, 15.13], [-14.6, 5.09, 16.04], [-12.05, 5.09, 16.04], [0.0, 3.39, 16.27], [0.0, 0.0, 16.27], [-12.05, 1.7, 16.51], [-14.6, 1.7, 16.51], [-13.32, 1.7, 17.42], [-13.32, 2.99, 18.2], [-13.32, 0.41, 18.2], [0.0, 3.8, 18.31], [0.0, 6.38, 18.31], [0.0, 5.09, 19.1], [-11.93, 5.09, 20.01], [-14.72, 5.09, 20.01], [-13.32, 3.39, 20.24], [-13.32, 0.0, 20.24], [-14.72, 1.7, 20.48], [-11.93, 1.7, 20.48], [-0.01, 1.68, 21.38], [-0.03, 2.96, 22.2], [-0.06, 0.37, 22.14], [-13.34, 3.82, 22.3], [-13.36, 6.4, 22.28], [-13.39, 5.12, 23.08], [-14.72, 5.13, 23.92], [-12.09, 5.16, 23.98], [-0.01, 3.33, 24.24], [-0.19, 6.75, 24.18], [-12.11, 1.7, 24.12], [-14.68, 1.55, 24.25], [-13.36, 1.86, 25.06], [-13.45, 3.32, 25.41], [-13.19, 0.87, 26.18], [-12.25, 6.72, 53.66], [-12.25, 3.13, 53.65], [-14.68, 3.32, 53.66], [-14.68, 6.52, 53.66], [-11.3, 4.93, 52.29], [-15.63, 1.53, 52.29], [-14.16, 4.92, 51.86], [-12.76, 1.53, 51.86], [-8.25, 1.55, 50.57], [-2.57, 4.92, 50.28], [-5.76, 2.9, 50.46], [-5.76, 0.22, 50.47], [-10.06, 3.35, 50.69], [-10.06, 6.52, 50.69], [-0.85, 3.12, 50.66], [-0.85, 6.72, 50.66], [-13.46, 6.61, 50.28], [-13.46, 3.23, 50.28], [-2.4, 1.53, 49.67], [-8.53, 4.93, 49.68], [-11.63, 3.29, 48.71], [-15.3, 6.64, 48.71], [-15.3, 3.21, 48.71], [-11.62, 6.56, 48.71], [-7.13, 3.28, 48.61], [-3.91, 6.6, 48.91], [-3.91, 3.24, 48.88], [-7.12, 6.58, 48.63], [-8.49, 1.53, 47.8], [-2.64, 4.92, 47.58], [-13.47, 3.22, 47.07], [-13.46, 6.61, 47.06], [-0.9, 6.47, 46.89], [-0.9, 3.38, 46.88], [-10.04, 6.76, 46.89], [-10.05, 3.07, 46.88], [-5.47, 6.62, 46.8], [-5.48, 3.22, 46.79], [-2.14, 1.52, 45.93], [-8.8, 4.92, 45.92], [-12.77, 4.91, 45.48], [-14.17, 1.53, 45.49], [-0.06, 4.93, 45.16], [-10.88, 1.52, 45.17], [-3.78, 6.75, 45.02], [-3.79, 3.06, 45.01], [-7.15, 3.38, 45.01], [-7.16, 6.48, 45.01], [-15.16, 3.08, 43.83], [-15.15, 6.77, 43.83], [-11.79, 6.45, 43.83], [-11.77, 3.36, 43.82], [-2.89, 4.91, 43.67], [-8.06, 1.54, 43.67], [-6.17, 4.93, 43.35], [-4.77, 1.51, 43.36], [-0.81, 1.53, 42.92], [-10.14, 4.92, 42.91], [-13.47, 3.22, 42.04], [-13.47, 6.62, 42.04], [-2.05, 3.37, 41.95], [-2.06, 6.46, 41.96], [-8.9, 3.08, 41.95], [-8.89, 6.77, 41.95], [-5.47, 6.61, 41.77], [-5.47, 3.22, 41.78], [-10.46, 1.53, 40.91], [-0.48, 4.92, 40.91], [-3.67, 3.2, 40.12], [-7.27, 6.64, 40.12], [-7.27, 3.24, 40.12], [-3.67, 6.59, 40.12], [-14.99, 3.23, 40.12], [-11.94, 6.6, 40.13], [-11.94, 3.21, 40.11], [-14.99, 6.63, 40.13], [-0.49, 1.53, 39.34], [-10.46, 4.92, 39.33], [-5.47, 3.22, 38.48], [-5.47, 6.61, 38.46], [-8.89, 6.47, 38.29], [-8.89, 3.38, 38.29], [-2.05, 6.76, 38.29], [-2.06, 3.07, 38.29], [-13.47, 6.62, 38.21], [-13.47, 3.22, 38.2], [-10.14, 1.52, 37.33], [-0.81, 4.92, 37.33], [-4.77, 4.91, 36.89], [-6.17, 1.53, 36.89], [-8.06, 4.93, 36.57], [-2.89, 1.52, 36.57], [-11.78, 6.75, 36.42], [-11.79, 3.06, 36.41], [-15.15, 3.38, 36.41], [-15.16, 6.48, 36.42], [-7.16, 3.08, 35.23], [-7.15, 6.77, 35.24], [-3.79, 6.45, 35.23], [-3.78, 3.36, 35.23], [-10.88, 4.91, 35.08], [-0.07, 1.54, 35.08], [-14.17, 4.93, 34.76], [-12.77, 1.51, 34.76], [-8.8, 1.53, 34.32], [-2.14, 4.92, 34.32], [-5.47, 3.22, 33.44], [-5.47, 6.62, 33.45], [-10.04, 3.37, 33.35], [-10.05, 6.46, 33.36], [-0.9, 3.08, 33.35], [-0.9, 6.77, 33.36], [-13.47, 6.61, 33.17], [-13.46, 3.22, 33.19], [-2.46, 1.54, 32.36], [-8.49, 4.91, 32.34], [-11.65, 3.1, 31.53], [-15.26, 6.65, 31.52], [-15.25, 3.21, 31.53], [-11.65, 6.72, 31.52], [-6.99, 3.25, 31.53], [-3.98, 6.7, 31.53], [-3.93, 3.21, 31.57], [-7.01, 6.59, 31.57], [-8.36, 1.53, 30.66], [-2.68, 4.96, 30.63], [-13.42, 3.2, 29.78], [-13.43, 6.6, 29.78], [-1.08, 6.65, 29.86], [-1.07, 3.29, 29.89], [-9.86, 6.58, 29.88], [-9.87, 3.24, 29.87], [-5.53, 0.34, 29.78], [-5.41, 3.05, 29.73], [-1.14, 1.61, 28.06], [-9.15, 4.87, 26.73], [-12.48, 4.91, 28.25], [-14.21, 1.52, 28.22], [-0.35, 4.95, 28.31], [-10.33, 1.51, 28.27], [-15.64, 3.18, 26.92], [-15.8, 6.71, 26.86], [-10.96, 6.41, 26.89], [-11.01, 3.39, 26.91]], "relaxed_positions_A": [[-7.26, 3.79, 6.82], [-7.26, 6.38, 6.82], [-7.77, 5.09, 7.45], [-9.35, 5.08, 7.7], [-6.96, 5.09, 8.82], [-10.93, 3.43, 8.36], [-10.93, 6.75, 8.36], [-6.84, 1.7, 8.56], [-9.46, 1.69, 8.51], [-8.16, 1.69, 9.44], [-8.11, 2.97, 10.24], [-8.11, 0.42, 10.24], [-10.62, 3.78, 10.4], [-10.62, 6.4, 10.4], [-10.65, 5.09, 11.16], [-6.6, 5.09, 12.06], [-9.39, 5.09, 12.06], [-7.99, 3.39, 12.3], [-7.99, 0.0, 12.3], [-9.39, 1.7, 12.53], [-6.6, 1.7, 12.53], [-10.66, 1.7, 13.44], [-10.66, 2.99, 14.23], [-10.66, 0.41, 14.23], [-7.99, 3.8, 14.34], [-7.99, 6.38, 14.34], [-7.99, 5.09, 15.13], [-9.27, 5.09, 16.04], [-6.72, 5.09, 16.04], [-10.66, 3.39, 16.27], [-10.66, 0.0, 16.27], [-6.72, 1.7, 16.51], [-9.27, 1.7, 16.51], [-7.99, 1.7, 17.42], [-7.99, 2.99, 18.2], [-7.99, 0.41, 18.2], [-10.66, 3.8, 18.31], [-10.66, 6.38, 18.31], [-10.66, 5.09, 19.1], [-6.6, 5.09, 20.01], [-9.39, 5.09, 20.01], [-7.99, 3.39, 20.24], [-7.99, 0.0, 20.24], [-9.39, 1.7, 20.48], [-6.6, 1.7, 20.48], [-10.66, 1.7, 21.4], [-10.6, 3.02, 22.16], [-10.62, 0.41, 22.18], [-7.88, 3.88, 22.34], [-7.97, 6.46, 22.3], [-8.01, 5.19, 23.11], [-9.32, 5.14, 23.95], [-6.77, 5.25, 24.12], [-10.79, 3.42, 24.2], [-10.71, 0.06, 24.25], [-6.68, 1.64, 24.51], [-9.26, 1.75, 24.64], [-7.94, 1.73, 25.53], [-7.74, 3.12, 26.15], [-7.89, 0.49, 26.38], [-1.93, 3.79, 6.82], [-1.94, 6.38, 6.82], [-2.44, 5.09, 7.45], [-4.02, 5.08, 7.7], [-1.63, 5.09, 8.82], [-5.6, 3.43, 8.36], [-5.6, 6.75, 8.36], [-1.52, 1.7, 8.56], [-4.13, 1.69, 8.51], [-2.83, 1.69, 9.44], [-2.78, 2.97, 10.24], [-2.78, 0.42, 10.24], [-5.29, 3.78, 10.4], [-5.29, 6.4, 10.4], [-5.32, 5.09, 11.16], [-1.27, 5.09, 12.06], [-4.06, 5.09, 12.06], [-2.66, 3.39, 12.3], [-2.66, 0.0, 12.3], [-4.06, 1.7, 12.53], [-1.27, 1.7, 12.53], [-5.33, 1.7, 13.44], [-5.33, 2.99, 14.23], [-5.33, 0.41, 14.23], [-2.66, 3.8, 14.34], [-2.66, 6.38, 14.34], [-2.66, 5.09, 15.13], [-3.94, 5.09, 16.04], [-1.39, 5.09, 16.04], [-5.33, 3.39, 16.27], [-5.33, 0.0, 16.27], [-1.39, 1.7, 16.51], [-3.94, 1.7, 16.51], [-2.66, 1.7, 17.42], [-2.66, 2.99, 18.2], [-2.66, 0.41, 18.2], [-5.33, 3.8, 18.31], [-5.33, 6.38, 18.31], [-5.33, 5.09, 19.1], [-1.27, 5.09, 20.01], [-4.06, 5.09, 20.01], [-2.66, 3.39, 20.24], [-2.66, 0.0, 20.24], [-4.06, 1.7, 20.48], [-1.27, 1.7, 20.48], [-5.33, 1.73, 21.37], [-5.34, 3.08, 22.05], [-5.31, 0.49, 22.24], [-2.67, 3.74, 22.28], [-2.69, 6.32, 22.32], [-2.75, 5.01, 23.1], [-4.1, 5.01, 23.9], [-1.52, 4.98, 24.09], [-5.64, 3.46, 24.04], [-5.14, 0.12, 24.26], [-1.59, 1.63, 24.62], [-4.03, 2.25, 24.48], [-2.95, 1.64, 25.45], [-2.81, 2.39, 26.74], [-3.5, 0.2, 25.6], [-12.59, 3.79, 6.82], [-12.59, 6.38, 6.82], [-13.1, 5.09, 7.45], [-14.68, 5.08, 7.7], [-12.29, 5.09, 8.82], [-0.27, 3.43, 8.36], [-0.28, 6.75, 8.36], [-12.17, 1.7, 8.56], [-14.79, 1.69, 8.51], [-13.49, 1.69, 9.44], [-13.44, 2.97, 10.24], [-13.44, 0.42, 10.24], [-15.95, 3.78, 10.4], [-15.95, 6.4, 10.4], [-15.98, 5.09, 11.16], [-11.93, 5.09, 12.06], [-14.72, 5.09, 12.06], [-13.32, 3.39, 12.3], [-13.32, 0.0, 12.3], [-14.72, 1.7, 12.53], [-11.93, 1.7, 12.53], [0.0, 1.7, 13.44], [0.0, 2.99, 14.23], [0.0, 0.41, 14.23], [-13.32, 3.8, 14.34], [-13.32, 6.38, 14.34], [-13.32, 5.09, 15.13], [-14.6, 5.09, 16.04], [-12.05, 5.09, 16.04], [0.0, 3.39, 16.27], [0.0, 0.0, 16.27], [-12.05, 1.7, 16.51], [-14.6, 1.7, 16.51], [-13.32, 1.7, 17.42], [-13.32, 2.99, 18.2], [-13.32, 0.41, 18.2], [0.0, 3.8, 18.31], [0.0, 6.38, 18.31], [0.0, 5.09, 19.1], [-11.93, 5.09, 20.01], [-14.72, 5.09, 20.01], [-13.32, 3.39, 20.24], [-13.32, 0.0, 20.24], [-14.72, 1.7, 20.48], [-11.93, 1.7, 20.48], [-0.01, 1.68, 21.4], [-0.03, 2.95, 22.21], [-0.06, 0.37, 22.15], [-13.35, 3.82, 22.28], [-13.37, 6.4, 22.26], [-13.4, 5.12, 23.07], [-14.72, 5.13, 23.91], [-12.1, 5.16, 23.96], [0.01, 3.32, 24.26], [-0.2, 6.75, 24.2], [-12.11, 1.68, 24.1], [-14.69, 1.53, 24.26], [-13.36, 1.84, 25.06], [-13.44, 3.31, 25.38], [-13.15, 0.86, 26.18], [-12.25, 6.69, 53.69], [-12.25, 3.11, 53.68], [-14.68, 3.3, 53.68], [-14.68, 6.5, 53.69], [-11.3, 4.91, 52.31], [-15.63, 1.5, 52.32], [-14.16, 4.9, 51.89], [-12.76, 1.5, 51.88], [-8.25, 1.53, 50.6], [-2.56, 4.89, 50.3], [-5.76, 2.88, 50.48], [-5.76, 0.19, 50.49], [-10.06, 3.32, 50.71], [-10.06, 6.5, 50.71], [-0.85, 3.1, 50.69], [-0.85, 6.69, 50.69], [-13.46, 6.59, 50.3], [-13.46, 3.2, 50.3], [-2.39, 1.51, 49.69], [-8.52, 4.91, 49.7], [-11.62, 3.26, 48.74], [-15.29, 6.61, 48.73], [-15.3, 3.19, 48.73], [-11.62, 6.53, 48.74], [-7.13, 3.26, 48.64], [-3.91, 6.58, 48.93], [-3.9, 3.21, 48.91], [-7.12, 6.55, 48.65], [-8.49, 1.51, 47.82], [-2.64, 4.9, 47.6], [-13.46, 3.2, 47.09], [-13.46, 6.59, 47.08], [-0.9, 6.45, 46.91], [-0.89, 3.36, 46.9], [-10.04, 6.73, 46.91], [-10.05, 3.05, 46.9], [-5.47, 6.59, 46.82], [-5.47, 3.2, 46.81], [-2.14, 1.5, 45.95], [-8.8, 4.9, 45.95], [-12.77, 4.88, 45.5], [-14.16, 1.51, 45.51], [-0.06, 4.91, 45.19], [-10.88, 1.49, 45.19], [-3.78, 6.73, 45.04], [-3.79, 3.04, 45.03], [-7.15, 3.36, 45.03], [-7.16, 6.45, 45.03], [-15.16, 3.06, 43.85], [-15.15, 6.75, 43.85], [-11.79, 6.43, 43.85], [-11.77, 3.34, 43.84], [-2.89, 4.88, 43.69], [-8.06, 1.51, 43.7], [-6.17, 4.9, 43.37], [-4.77, 1.49, 43.38], [-0.81, 1.5, 42.94], [-10.14, 4.89, 42.93], [-13.47, 3.2, 42.06], [-13.47, 6.6, 42.07], [-2.04, 3.34, 41.97], [-2.06, 6.44, 41.98], [-8.9, 3.06, 41.97], [-8.89, 6.75, 41.98], [-5.47, 6.59, 41.79], [-5.47, 3.2, 41.8], [-10.46, 1.5, 40.93], [-0.48, 4.9, 40.93], [-3.67, 3.18, 40.15], [-7.27, 6.62, 40.14], [-7.27, 3.22, 40.15], [-3.67, 6.57, 40.14], [-14.99, 3.21, 40.14], [-11.94, 6.58, 40.15], [-11.94, 3.19, 40.14], [-14.99, 6.6, 40.15], [-0.48, 1.51, 39.36], [-10.46, 4.89, 39.35], [-5.47, 3.2, 38.5], [-5.47, 6.59, 38.49], [-8.89, 6.45, 38.32], [-8.89, 3.36, 38.31], [-2.05, 6.73, 38.32], [-2.06, 3.05, 38.31], [-13.47, 6.59, 38.23], [-13.47, 3.2, 38.22], [-10.14, 1.5, 37.35], [-0.81, 4.9, 37.35], [-4.77, 4.88, 36.91], [-6.17, 1.51, 36.91], [-8.06, 4.91, 36.59], [-2.89, 1.49, 36.59], [-11.77, 6.73, 36.44], [-11.79, 3.04, 36.44], [-15.15, 3.36, 36.43], [-15.15, 6.45, 36.44], [-7.16, 3.06, 35.25], [-7.15, 6.75, 35.26], [-3.79, 6.43, 35.26], [-3.78, 3.34, 35.25], [-10.88, 4.88, 35.1], [-0.07, 1.51, 35.1], [-14.17, 4.9, 34.78], [-12.76, 1.49, 34.79], [-8.8, 1.5, 34.34], [-2.14, 4.89, 34.34], [-5.47, 3.2, 33.46], [-5.47, 6.6, 33.47], [-10.04, 3.34, 33.37], [-10.05, 6.44, 33.38], [-0.9, 3.06, 33.38], [-0.9, 6.75, 33.38], [-13.46, 6.59, 33.19], [-13.46, 3.2, 33.21], [-2.47, 1.51, 32.33], [-8.47, 4.89, 32.33], [-11.65, 3.08, 31.55], [-15.26, 6.6, 31.54], [-15.25, 3.23, 31.56], [-11.66, 6.71, 31.55], [-6.95, 3.24, 31.54], [-4.03, 6.67, 31.52], [-3.98, 3.19, 31.57], [-7.0, 6.59, 31.61], [-8.33, 1.52, 30.7], [-2.71, 4.93, 30.63], [-13.42, 3.21, 29.79], [-13.42, 6.6, 29.78], [-1.1, 6.61, 29.91], [-1.08, 3.27, 29.94], [-9.87, 6.6, 29.93], [-9.88, 3.21, 29.91], [-5.58, 0.35, 29.76], [-5.41, 3.11, 29.67], [-1.08, 1.58, 28.13], [-9.09, 4.8, 26.73], [-12.44, 4.91, 28.27], [-14.22, 1.52, 28.22], [-0.33, 4.92, 28.37], [-10.38, 1.49, 28.27], [-15.65, 3.16, 26.95], [-15.79, 6.69, 26.88], [-10.88, 6.36, 26.89], [-10.99, 3.39, 26.9]], "largest_force_eV_per_A": 0.05}, "notes_on_the_results": {"warnings": ["Alone, the slab of PdSe has states deep in its gap, as a face that isn't fully reconstructed does. Its bare levels, the dipole and the work may therefore be far from a real surface's, and so may the line-up where the crystals hardly bond.", "The joined cell has next to no gap in r²SCAN, so the offsets depend on how the states there are filled.", "The joined cell has rearranged, moving an atom of Pd in PdSe by 2.0 Å, and another search could end elsewhere.", "Alone, the slab of PdSe has rearranged, moving an atom of Pd by 1.7 Å. Its bare levels are that slab's, and the work is measured against it."]}, "run_times": ["structure search with the learned potential PET-MAD and D3 (324 atoms): 2,178 s on 16 vCPUs (AMD EPYC).", "r²SCAN+rVV10 potentials and edges of a bulk crystal in our DFT code, 2 runs (12 to 48 atoms): 8 to 15 s each on 16 vCPUs (AMD EPYC).", "HSE06 band edges of a bulk crystal in our DFT code (12 atoms): 18 s on 16 vCPUs (AMD EPYC).", "HSE06 band edges of a bulk crystal in our DFT code (48 atoms): 32 s on 60 vCPUs (AMD EPYC).", "r²SCAN+rVV10 relaxation of a slab in our DFT code (324 atoms): 2,194 s on 60 vCPUs (Intel Xeon).", "r²SCAN+rVV10 single point of a slab in our DFT code (324 atoms): 420 s on 60 vCPUs (Intel Xeon).", "r²SCAN+rVV10 relaxation of a slab in our DFT code, 2 runs (144 to 180 atoms): 237 to 571 s each on 16 vCPUs (AMD EPYC).", "r²SCAN+rVV10 single point of a slab in our DFT code, 2 runs (144 to 180 atoms): 197 to 298 s each on 16 vCPUs (AMD EPYC, Intel Xeon)."]}